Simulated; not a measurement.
{"series": "Responses to fields and strains: ZnS with 4 X on cation sites, in a cell of 48 formula units, stress-free", "what_changes": "the element X", "about": "These values are gathered from the members' own records, and the series may have further members that aren't given here. A pair of members is compared in the methods that have both. The methods disagree on it if two put it in opposite orders, each by more than any stated margin, and it's otherwise too close to tell if one is within that margin. Signs are counted likewise. A percentage is null where the mean size is within the margin. Agreement between methods doesn't show that they're right.", "quantities": [{"quantity": "the wurtzite phase's static permittivity along c", "methods_and_checks": ["DFT, for one domain at 0 K, from structures that the learned potential PET-MAD proposed. Each functional has its own relaxations. This quantity wasn't checked against measurements in BeO or ZnS."], "members": [{"member": "Mg", "r²SCAN+rVV10": 8.48, "r²SCAN": 8.59, "PBEsol": 9.04, "LDA": 8.84, "HSE06": 8.47}, {"member": "Ca", "r²SCAN+rVV10": 9.1, "r²SCAN": 9.17, "PBEsol": 9.66, "LDA": 9.52, "HSE06": 8.92}, {"member": "Cd", "r²SCAN+rVV10": 8.73, "r²SCAN": 8.86, "PBEsol": 9.32, "LDA": 9.1, "HSE06": 8.7}], "agreement": {"margin": 0.05, "all methods": {"on_each_member's_sign": {"agree": 3, "disagree": 0}, "on_each_pair's_order": {"agree": 3, "disagree": 0}}, "r²SCAN against r²SCAN+rVV10": {"on_each_member's_sign": {"agree": 3, "disagree": 0}, "on_each_pair's_order": {"agree": 3, "disagree": 0}, "mean_difference": 0.103, "mean_absolute_difference_as_percent_of_the_mean_size": 1.2, "mean_absolute_difference_in_changes_between_members_as_percent_of_their_mean_size": 9.7}, "PBEsol against r²SCAN+rVV10": {"on_each_member's_sign": {"agree": 3, "disagree": 0}, "on_each_pair's_order": {"agree": 3, "disagree": 0}, "mean_difference": 0.57, "mean_absolute_difference_as_percent_of_the_mean_size": 6.5, "mean_absolute_difference_in_changes_between_members_as_percent_of_their_mean_size": 4.8}, "LDA against r²SCAN+rVV10": {"on_each_member's_sign": {"agree": 3, "disagree": 0}, "on_each_pair's_order": {"agree": 3, "disagree": 0}, "mean_difference": 0.383, "mean_absolute_difference_as_percent_of_the_mean_size": 4.4, "mean_absolute_difference_in_changes_between_members_as_percent_of_their_mean_size": 9.7}, "HSE06 against r²SCAN+rVV10": {"on_each_member's_sign": {"agree": 3, "disagree": 0}, "on_each_pair's_order": {"agree": 3, "disagree": 0}, "mean_difference": -0.0733, "mean_absolute_difference_as_percent_of_the_mean_size": 0.8, "mean_absolute_difference_in_changes_between_members_as_percent_of_their_mean_size": 27.4}}}, {"quantity": "the wurtzite phase's e33, in C/m²", "methods_and_checks": ["DFT, for one domain at 0 K, from structures that the learned potential PET-MAD proposed. Each functional has its own relaxations. This quantity wasn't checked against measurements in BeO or ZnS."], "members": [{"member": "Mg", "r²SCAN+rVV10": 0.25, "r²SCAN": 0.21, "PBEsol": 0.22, "LDA": 0.24, "HSE06": 0.2}, {"member": "Ca", "r²SCAN+rVV10": 0.6, "r²SCAN": 0.52, "PBEsol": 0.54, "LDA": 0.62, "HSE06": 0.44}, {"member": "Cd", "r²SCAN+rVV10": 0.24, "r²SCAN": 0.19, "PBEsol": 0.2, "LDA": 0.22, "HSE06": 0.18}], "agreement": {"margin": 0.015, "all methods": {"on_each_member's_sign": {"agree": 3, "disagree": 0}, "on_each_pair's_order": {"agree": 2, "disagree": 0, "too_close_to_tell": 1}}, "r²SCAN against r²SCAN+rVV10": {"on_each_member's_sign": {"agree": 3, "disagree": 0}, "on_each_pair's_order": {"agree": 2, "disagree": 0, "too_close_to_tell": 1}, "mean_difference": -0.0567, "mean_absolute_difference_as_percent_of_the_mean_size": 15.6, "mean_absolute_difference_in_changes_between_members_as_percent_of_their_mean_size": 11.1}, "PBEsol against r²SCAN+rVV10": {"on_each_member's_sign": {"agree": 3, "disagree": 0}, "on_each_pair's_order": {"agree": 2, "disagree": 0, "too_close_to_tell": 1}, "mean_difference": -0.0433, "mean_absolute_difference_as_percent_of_the_mean_size": 11.9, "mean_absolute_difference_in_changes_between_members_as_percent_of_their_mean_size": 8.3}, "LDA against r²SCAN+rVV10": {"on_each_member's_sign": {"agree": 3, "disagree": 0}, "on_each_pair's_order": {"agree": 2, "disagree": 0, "too_close_to_tell": 1}, "mean_difference": -0.00333, "mean_absolute_difference_as_percent_of_the_mean_size": 4.6, "mean_absolute_difference_in_changes_between_members_as_percent_of_their_mean_size": 11.1}, "HSE06 against r²SCAN+rVV10": {"on_each_member's_sign": {"agree": 3, "disagree": 0}, "on_each_pair's_order": {"agree": 2, "disagree": 0, "too_close_to_tell": 1}, "mean_difference": -0.09, "mean_absolute_difference_as_percent_of_the_mean_size": 24.8, "mean_absolute_difference_in_changes_between_members_as_percent_of_their_mean_size": 30.6}}}, {"quantity": "the wurtzite phase's d33 with its plane clamped, in pm/V", "methods_and_checks": ["DFT, for one domain at 0 K, from structures that the learned potential PET-MAD proposed. Each functional has its own relaxations. This quantity wasn't checked against measurements in BeO or ZnS."], "members": [{"member": "Mg", "r²SCAN+rVV10": 1.71, "r²SCAN": 1.44, "PBEsol": 1.55, "LDA": 1.57, "HSE06": 1.45}, {"member": "Ca", "r²SCAN+rVV10": 5.36, "r²SCAN": 4.58, "PBEsol": 4.93, "LDA": 5.29, "HSE06": 4.0}, {"member": "Cd", "r²SCAN+rVV10": 1.65, "r²SCAN": 1.35, "PBEsol": 1.38, "LDA": 1.41, "HSE06": 1.32}], "agreement": {"margin": 0.05, "all methods": {"on_each_member's_sign": {"agree": 3, "disagree": 0}, "on_each_pair's_order": {"agree": 3, "disagree": 0}}, "r²SCAN against r²SCAN+rVV10": {"on_each_member's_sign": {"agree": 3, "disagree": 0}, "on_each_pair's_order": {"agree": 3, "disagree": 0}, "mean_difference": -0.45, "mean_absolute_difference_as_percent_of_the_mean_size": 15.5, "mean_absolute_difference_in_changes_between_members_as_percent_of_their_mean_size": 13.7}, "PBEsol against r²SCAN+rVV10": {"on_each_member's_sign": {"agree": 3, "disagree": 0}, "on_each_pair's_order": {"agree": 3, "disagree": 0}, "mean_difference": -0.287, "mean_absolute_difference_as_percent_of_the_mean_size": 9.9, "mean_absolute_difference_in_changes_between_members_as_percent_of_their_mean_size": 7.3}, "LDA against r²SCAN+rVV10": {"on_each_member's_sign": {"agree": 3, "disagree": 0}, "on_each_pair's_order": {"agree": 3, "disagree": 0}, "mean_difference": -0.15, "mean_absolute_difference_as_percent_of_the_mean_size": 5.2, "mean_absolute_difference_in_changes_between_members_as_percent_of_their_mean_size": 4.6}, "HSE06 against r²SCAN+rVV10": {"on_each_member's_sign": {"agree": 3, "disagree": 0}, "on_each_pair's_order": {"agree": 3, "disagree": 0}, "mean_difference": -0.65, "mean_absolute_difference_as_percent_of_the_mean_size": 22.4, "mean_absolute_difference_in_changes_between_members_as_percent_of_their_mean_size": 29.6}}}, {"quantity": "the wurtzite phase's thickness coupling kt², in %", "methods_and_checks": ["DFT, for one domain at 0 K, from structures that the learned potential PET-MAD proposed. Each functional has its own relaxations. This quantity wasn't checked against measurements in BeO or ZnS."], "members": [{"member": "Mg", "r²SCAN+rVV10": 0.6, "r²SCAN": 0.4, "PBEsol": 0.4, "LDA": 0.5, "HSE06": 0.4}, {"member": "Ca", "r²SCAN+rVV10": 3.9, "r²SCAN": 2.8, "PBEsol": 3.0, "LDA": 3.7, "HSE06": 2.2}, {"member": "Cd", "r²SCAN+rVV10": 0.5, "r²SCAN": 0.3, "PBEsol": 0.3, "LDA": 0.4, "HSE06": 0.3}], "agreement": {"margin": 0.15, "all methods": {"on_each_member's_sign": {"agree": 3, "disagree": 0}, "on_each_pair's_order": {"agree": 2, "disagree": 0, "too_close_to_tell": 1}}, "r²SCAN against r²SCAN+rVV10": {"on_each_member's_sign": {"agree": 3, "disagree": 0}, "on_each_pair's_order": {"agree": 2, "disagree": 0, "too_close_to_tell": 1}, "mean_difference": -0.5, "mean_absolute_difference_as_percent_of_the_mean_size": 30.0, "mean_absolute_difference_in_changes_between_members_as_percent_of_their_mean_size": 26.5}, "PBEsol against r²SCAN+rVV10": {"on_each_member's_sign": {"agree": 3, "disagree": 0}, "on_each_pair's_order": {"agree": 2, "disagree": 0, "too_close_to_tell": 1}, "mean_difference": -0.433, "mean_absolute_difference_as_percent_of_the_mean_size": 26.0, "mean_absolute_difference_in_changes_between_members_as_percent_of_their_mean_size": 20.6}, "LDA against r²SCAN+rVV10": {"on_each_member's_sign": {"agree": 3, "disagree": 0}, "on_each_pair's_order": {"agree": 2, "disagree": 0, "too_close_to_tell": 1}, "mean_difference": -0.133, "mean_absolute_difference_as_percent_of_the_mean_size": 8.0, "mean_absolute_difference_in_changes_between_members_as_percent_of_their_mean_size": 2.9}, "HSE06 against r²SCAN+rVV10": {"on_each_member's_sign": {"agree": 3, "disagree": 0}, "on_each_pair's_order": {"agree": 2, "disagree": 0, "too_close_to_tell": 1}, "mean_difference": -0.7, "mean_absolute_difference_as_percent_of_the_mean_size": 42.0, "mean_absolute_difference_in_changes_between_members_as_percent_of_their_mean_size": 44.1}}}, {"quantity": "the wurtzite phase's C33, in GPa", "methods_and_checks": ["DFT, for one domain at 0 K, from structures that the learned potential PET-MAD proposed. Each functional has its own relaxations. This quantity wasn't checked against measurements in BeO or ZnS."], "members": [{"member": "Mg", "r²SCAN+rVV10": 148.0, "r²SCAN": 145.0, "PBEsol": 142.0, "LDA": 155.0, "HSE06": 137.0}, {"member": "Ca", "r²SCAN+rVV10": 112.0, "r²SCAN": 113.0, "PBEsol": 110.0, "LDA": 117.0, "HSE06": 111.0}, {"member": "Cd", "r²SCAN+rVV10": 148.0, "r²SCAN": 144.0, "PBEsol": 143.0, "LDA": 157.0, "HSE06": 137.0}], "agreement": {"margin": 1.5, "all methods": {"on_each_member's_sign": {"agree": 3, "disagree": 0}, "on_each_pair's_order": {"agree": 2, "disagree": 0, "too_close_to_tell": 1}}, "r²SCAN against r²SCAN+rVV10": {"on_each_member's_sign": {"agree": 3, "disagree": 0}, "on_each_pair's_order": {"agree": 2, "disagree": 0, "too_close_to_tell": 1}, "mean_difference": -2.0, "mean_absolute_difference_as_percent_of_the_mean_size": 2.0, "mean_absolute_difference_in_changes_between_members_as_percent_of_their_mean_size": 13.9}, "PBEsol against r²SCAN+rVV10": {"on_each_member's_sign": {"agree": 3, "disagree": 0}, "on_each_pair's_order": {"agree": 2, "disagree": 0, "too_close_to_tell": 1}, "mean_difference": -4.33, "mean_absolute_difference_as_percent_of_the_mean_size": 3.2, "mean_absolute_difference_in_changes_between_members_as_percent_of_their_mean_size": 11.1}, "LDA against r²SCAN+rVV10": {"on_each_member's_sign": {"agree": 3, "disagree": 0}, "on_each_pair's_order": {"agree": 2, "disagree": 0, "too_close_to_tell": 1}, "mean_difference": 7.0, "mean_absolute_difference_as_percent_of_the_mean_size": 5.1, "mean_absolute_difference_in_changes_between_members_as_percent_of_their_mean_size": 11.1}, "HSE06 against r²SCAN+rVV10": {"on_each_member's_sign": {"agree": 3, "disagree": 0}, "on_each_pair's_order": {"agree": 2, "disagree": 0, "too_close_to_tell": 1}, "mean_difference": -7.67, "mean_absolute_difference_as_percent_of_the_mean_size": 5.6, "mean_absolute_difference_in_changes_between_members_as_percent_of_their_mean_size": 27.8}}}]}